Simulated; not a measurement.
{"formula": "Ta3Nb8", "space_group": "C2/m", "property": "plasma frequency and Fermi velocity", "method": {"name": "r²SCAN", "program": "The DFT code and BoltzTraP2 26.3.1", "known_error": "In our tests on 28 metals, its plasma frequencies missed the measured ones by 13% in the median and were mostly too high, most of all in the magnets Fe and FeSn, at 1.7 and 2.6 times the measured."}, "notes": ["The sums over the Fermi surface are at 300 K, without spin–orbit coupling. The plasma frequency is Drude's, unscreened. All electrons are taken to have one mean free path λ, which isn't calculated. Correlations that make electrons heavier are left out."], "caution": "Some of these results are doubtful; see the notes after them.", "values": {"plasma_frequency_eV": 6.86, "rms_fermi_velocity_1e5_m_per_s": 4.93, "resistivity_times_mean_free_path_1e-16_ohm_m2": 5.64, "lowest_plasma_frequency_eV": 6.71, "highest_plasma_frequency_eV": 7.04, "resistivity_times_mean_free_path_along_best_axis_1e-16_ohm_m2": 5.38, "resistivity_times_mean_free_path_along_worst_axis_1e-16_ohm_m2": 5.79}, "structure": {"cell": {"a": 13.578, "b": 4.698, "c": 7.162, "beta": 119.78}, "sites": [["Ta", "2a", 0, 0, 0], ["Ta", "4i", 0.27, 0, 0.3616], ["Nb", "4i", 0.0911, 0, 0.4571], ["Nb", "4i", 0.1821, 0, 0.9047], ["Nb", "4i", 0.3643, 0, 0.8204], ["Nb", "4i", 0.4566, 0, 0.2738]], "relaxed_in": "r²SCAN", "starting_structure": "a guess, made by putting other elements into another crystal's structure, and relaxing or resizing it with learned potentials"}, "ground_state": {"method": "r²SCAN", "program": "dft", "energy_above_hull_meV_per_atom": 3, "magnetic_order": "none"}, "notes_on_the_results": {"notes": ["The plasma frequency is 7.04 eV at 11° from the normal to the ab plane, 6.82 at 11° from a and 6.71 along b, with a root mean square of 6.86. On their own k-mesh, these sums have 1.34 states per eV and atom at the Fermi level.", "The resistivity times λ is 5.38 × 10⁻¹⁶ Ω m² normal to the ab plane, 5.77 along b and 5.79 along a, with a harmonic mean of 5.64.", "These figures aren't quite converged: between the two densest k-meshes that were used, the lowest, the middle and the highest plasma frequency differ by 0.25, 0.24 and 0.20 eV, and their root mean square by 3%.", "A check of the slopes at some points suggests that the interpolation makes the plasma frequency about 5% too low."]}, "run_times": {"this_property": ["r²SCAN single point with band energies, 26 runs (11 atoms, 240 k-points): from 18 s (bands at 112 k-points) to 49 s (bands at 1,215 k-points) on 16 vCPUs, summing to 14 min.", "BoltzTraP2, band interpolation and Boltzmann transport, 4 runs (11 atoms, 12 bands): from 6 s (112 irreducible k-points) to 31 s (2,240 irreducible k-points) on 4 vCPUs (AMD EPYC), summing to 55 s.", "BoltzTraP2, band interpolation and Boltzmann transport, 2 runs (11 atoms, 12 bands): 2.0 min (6,298 irreducible k-points) and 13 min (13,371 irreducible k-points) on 32 vCPUs.", "Together these used 12 vCPU-hours."]}}